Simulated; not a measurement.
{"interface": "coherent interface of C54 TiSi2(001) with O-terminated α-quartz SiO2(0001)", "series": ["Clean interfaces of C54 TiSi2(001) with liners and caps", "Clean interfaces of conductors with O-terminated α-quartz SiO2(0001)"], "method": "Plane-wave PAW r²SCAN in our DFT code, at 0 K, with a smooth cutoff centred on 540 eV. The cell is a superlattice of 108 atoms and 59 Å², with no vacuum. The wire, TiSi2, has its own lattice, and its partner is strained to fit. The atoms and the period were relaxed with 3×3 k-points in the plane and 0.25 eV of Gaussian smearing. The works are from single points with 5×5 k-points and 0.2 eV, extrapolated to no smearing, each with a search for lower electronic states, magnetic ones included. The superlattice's k-points are staggered along z on purpose, for which our DFT code can warn of an asymmetric mesh. A parted cell has 13 Å of vacuum and a dipole correction, and was shaken and relaxed, with the atoms at the superlattice's second interface held. No reconstruction of a bare face was searched for. r²SCAN+rVV10, PBEsol and RPBE are single points on those structures, scaled to their own volumes of TiSi2.", "search": "The learned potentials PET-MAD-XS and PET-MAD proposed forms of a slab, in three independent searches. They made 112 relaxations and 176 short anneals, over translations of one crystal and over the number of TiSi2 formula units at the interface. DFT's low forms then had 12 anneals of 20 ps on another learned potential. The first three searches were then repeated from new seeds, and DFT's low forms had 96 more anneals, of 40 ps. The orientation and the partner's termination were chosen, and not searched. The interface was kept sharp, so mixing and reaction weren't tried. The wire's termination was chosen too, and it kept its formula, though a real interface may be richer in one of its elements. r²SCAN relaxed 53 of the forms. The lowest (on the finer mesh, where several were close), or a more symmetric one within 0.03 eV of it, was closed into the superlattice, whose second interface is as cut. That was relaxed again when shaken. Nothing there was over 0.05 eV lower.", "known_errors": "On the same structures of nine interfaces with small repeats and no magnetic metal, two of them with compound wires, VASP's r²SCAN (with rVV10 for one), on other k-points, gave works of separation within 0.05 J/m², and within 1.4%, of our DFT code's. In 12 interfaces with elemental wires that were drawn at random, and in five on SiO2, further anneals of twice the length, from another seed, found no form over 0.05 eV lower. No conductor's thickness was tested. A real liner is often amorphous, off its formula, oxidised or mixed with the wire, and a small cell has no widely spaced misfit dislocations.", "lab_check": "This sort missed its lab check, of works of adhesion. Differences between pairs were off by 1.35 J/m², or 143% of their measured size. Ours was the weakest of the one to three interfaces that we calculated for a pair. Those are at 0 K, and their bare faces can be far more reactive than real ones, while most measurements were made hot.", "doubts": ["The partner is strained by up to 3.4%, which a thick film wouldn't be.", "Some of these results are doubtful; see the notes after them."], "works": {"about": "The work of adhesion parts the two materials, and leaves a perfect face of TiSi2, for which any atoms come from or go to its bulk. Where the interface had moved the partner's atoms far, its face was also relaxed as cut, and the lower one counts. The work of separation leaves each face with the atoms that it had at the interface, in the nearest minimum, which needn't be their lowest. The last work parts the wire itself, and leaves its 12 nearest atoms in the cell on the partner, in the nearest minimum. The cut just behind its first, partial layer wasn't tried, and may be weaker.", "work_of_adhesion_J_m2": {"r²SCAN": 6.09, "r²SCAN+rVV10": 6.4, "PBEsol": 5.74, "RPBE": 4.97}, "work_of_separation_J_m2": {"r²SCAN": 6.42, "r²SCAN+rVV10": 6.76, "PBEsol": 6.21, "RPBE": 5.3}, "work_of_parting_within_the_wire_J_m2": {"r²SCAN": 3.26, "r²SCAN+rVV10": 3.67, "PBEsol": 3.63, "RPBE": 2.81}, "bonds_that_the_partners_bare_face_formed_in_r²SCAN_A": {"O-O": [1.61, 1.61, 1.61]}, "weaker_cut_by_the_works_of_separation_and_of_parting": {"within the wire": ["r²SCAN", "r²SCAN+rVV10", "PBEsol", "RPBE"]}}, "r²SCAN": {"surface_cells_of_wire_and_partner": [1, 1], "angle_between_their_shortest_lattice_vectors_deg": 0.1, "wire_strain_percent": 0, "partner_principal_strains_percent": [-2.9, -3.4], "wire_thickness_A": 12.8, "partner_thickness_A": 11.4, "wire_atoms_in_a_full_layer": 9, "wire_atoms_added_at_the_interface": -6, "wires_outer_layers": [{"atoms": 3, "spacing_from_the_partners_first_layer_A": 0.36}, {"atoms": 9, "spacing_from_the_partners_first_layer_A": 2.23}], "pairs_across_the_interface": {"Si-O": {"shortest_A": 1.65, "within_2.12_A": {"pairs_per_nm2": 6.8, "mean_A": 1.7}}, "Si-Si": {"shortest_A": 2.88}, "Ti-O": {"shortest_A": 1.94, "within_2.71_A": {"pairs_per_nm2": 11.9, "mean_A": 2.22}}, "Ti-Si": {"shortest_A": 2.91, "within_3.25_A": {"pairs_per_nm2": 3.4, "mean_A": 3.07}}}, "layers": {"the wire's first layer": {"Si": {"atoms": 2, "bader_charge_e": 1.27, "range_of_heights_A": 0.11}, "Ti": {"atoms": 1, "bader_charge_e": 1.61, "range_of_heights_A": 0.0}}, "the wire's second layer": {"Si": {"atoms": 6, "bader_charge_e": -0.58, "range_of_heights_A": 0.21}, "Ti": {"atoms": 3, "bader_charge_e": 1.36, "range_of_heights_A": 0.13}}, "the partner's first layer": {"O": {"atoms": 3, "bader_charge_e": -1.62, "range_of_heights_A": 0.15}}, "the wire's middle": {"Si": {"atoms": 12, "bader_charge_e": -0.61}, "Ti": {"atoms": 6, "bader_charge_e": 1.25}}, "the partner's middle": {"O": {"atoms": 12, "bader_charge_e": -1.68}, "Si": {"atoms": 3, "bader_charge_e": 3.36}}}, "work_functions_of_the_bare_faces_eV": {"wire": 3.65}, "sum_of_the_sizes_of_the_atoms_moments_muB": {"joined": 0.0, "parted between the materials": 1.4, "parted within the wire": 1.4}, "with_more_or_fewer_of_the_wires_atoms": {"about": "These are on the relaxations' mesh, with atoms taken from or given to bulk TiSi2. The search's slabs have only about 8 Å of the wire, with a free face, and could slide and rebuild. Their silica's far side is bare and held as cut. "}}, "structure": {"about": "The superlattice's repeat, relaxed in r²SCAN, in Å. The interface is at z = 12.13, with the wire below it, and x is the wire's [110].", "cell": [[7.115, 4.132, 0.0], [-7.158, 4.132, 0.0], [-1.769, 0.437, 24.259]], "atoms": ["Si -3.811 5.605 0.044", "Si 0.935 5.606 0.055", "Si -1.422 1.471 0.061", "Si 3.590 4.079 0.243", "Si -5.928 4.084 0.247", "Si -1.172 4.086 0.249", "Ti 2.185 4.805 2.190", "Ti -0.174 0.674 2.195", "Ti -2.574 4.806 2.197", "Si 2.189 2.067 2.244", "Si -0.212 6.202 2.247", "Si -2.571 2.072 2.250", "Si -4.948 3.382 2.275", "Si 4.566 3.379 2.277", "Si -0.190 3.380 2.279", "Si 2.165 3.413 4.359", "Si -0.248 7.549 4.367", "Si -2.596 3.413 4.376", "Si 2.213 6.181 4.378", "Ti 4.565 4.802 4.385", "Ti -4.952 4.802 4.386", "Ti -0.198 4.804 4.388", "Si -0.150 2.054 4.390", "Si -2.545 6.181 4.394", "Si 1.029 4.119 6.495", "Ti 0.986 6.868 6.499", "Si 3.334 5.475 6.502", "Si 0.979 1.333 6.505", "Si -3.730 4.148 6.513", "Ti 3.374 2.740 6.517", "Si 5.788 4.133 6.521", "Si -1.413 5.471 6.523", "Ti -1.380 2.725 6.532", "Si 0.987 5.466 8.597", "Ti -3.697 2.724 8.631", "Ti 0.974 2.727 8.631", "Si -6.132 4.116 8.638", "Si -3.804 5.496 8.645", "Si 3.394 4.143 8.653", "Ti -1.402 6.864 8.659", "Si -1.366 4.126 8.676", "Si -1.385 1.322 8.696", "Si -4.977 3.342 10.651", "Si -0.074 6.070 10.675", "Si 2.128 1.998 10.757", "Si 4.510 3.453 10.762", "Si -0.175 3.524 10.775", "Ti -2.648 4.795 10.783", "Si -2.595 1.877 10.863", "Ti 2.165 4.758 10.869", "Ti -0.091 0.613 10.916", "Si -1.551 3.058 12.540", "Si 3.195 2.921 12.645", "Ti -4.967 4.491 12.753", "O -6.967 4.653 12.935", "O 2.446 4.440 13.005", "O -2.495 4.428 13.089", "O -4.974 2.850 13.787", "O -2.921 6.887 13.946", "O -0.814 2.659 13.965", "Si 2.469 5.518 14.294", "Si -0.053 1.277 14.353", "Si -2.373 5.445 14.422", "O -5.683 5.571 14.927", "O 3.945 5.493 14.936", "O -0.875 5.548 14.938", "O 1.521 4.875 15.449", "O -0.839 0.507 15.524", "O -3.300 4.812 15.578", "Si 0.076 5.014 16.138", "Si 4.814 4.936 16.166", "Si -4.779 5.026 16.190", "O -0.435 3.606 16.731", "O -5.307 3.633 16.766", "O 4.247 3.574 16.793", "O -2.248 1.886 17.360", "O 0.038 6.032 17.388", "O -4.802 6.082 17.399", "Si -1.345 3.074 17.968", "Si 0.937 7.211 18.014", "Si 3.330 3.075 18.027", "O -2.316 4.211 18.572", "O 2.403 4.243 18.623", "O -7.142 4.207 18.632", "O -0.395 2.567 19.169", "O -5.190 2.576 19.184", "O -2.875 6.655 19.200", "Si -2.297 5.275 19.800", "Si -7.052 5.312 19.818", "Si 2.460 5.329 19.824", "O -5.540 5.456 20.344", "O -0.797 5.470 20.345", "O -3.147 1.360 20.355", "O -3.172 4.792 21.062", "O 1.582 4.865 21.088", "O -7.930 4.875 21.092", "Si -4.676 4.954 21.620", "Si 0.068 4.980 21.626", "Si -2.284 0.858 21.632", "O -2.787 7.751 22.315", "O -0.385 3.609 22.315", "O -5.150 3.595 22.317", "O -4.781 6.104 22.794", "O -0.050 6.122 22.802", "O -2.396 1.996 22.814", "Ti -3.137 7.232 24.092", "Ti -0.740 3.095 24.093", "Ti -5.499 3.092 24.097"]}, "notes_on_the_results": {"doubts": ["The bare, oxygen-rich face pairs its oxygens in ways that differ from case to case, and the lowest wasn't searched for, so its works may be high.", "For the parted cell our DFT code warned of lost_moment (in PBEsol and RPBE)."]}, "run_times": ["search for the interface's forms with the learned potentials PET-MAD-XS and PET-MAD, 6 runs (87 atoms): 563 to 875 s each on 16 vCPUs (AMD EPYC, Intel Xeon).", "r²SCAN relaxation of a bulk crystal, in our DFT code, 2 runs (9 to 24 atoms): 9 to 123 s each on 8 vCPUs (AMD EPYC).", "r²SCAN relaxation, in our DFT code, 51 runs (78 to 114 atoms): 9 to 20 s each on one H200.", "anneals by molecular dynamics, and relaxations with a learned potential, and not DFT, 15 runs (78 to 93 atoms): 316 to 789 s each on one shared H100.", "r²SCAN relaxation, in our DFT code, 10 runs (81 to 93 atoms): 11 to 21 s each on one H100.", "r²SCAN single point, in our DFT code, 9 runs (81 to 114 atoms): 8 to 76 s each on one H200.", "search for the second interface's translation with the learned potential PET-MAD (108 atoms): 177 s on 8 vCPUs (AMD EPYC).", "r²SCAN+rVV10 relaxation of a bulk crystal, in our DFT code (24 atoms): 156 s on 8 vCPUs (AMD EPYC).", "r²SCAN+rVV10 single point, in our DFT code, 5 runs (108 to 114 atoms): 29 to 68 s each on one H200.", "PBEsol relaxation of a bulk crystal, in our DFT code (24 atoms): 103 s on 8 vCPUs (AMD EPYC).", "PBEsol single point, in our DFT code, 5 runs (108 to 114 atoms): 17 to 22 s each on one H200.", "RPBE relaxation of a bulk crystal, in our DFT code (24 atoms): 131 s on 8 vCPUs (AMD EPYC).", "RPBE single point, in our DFT code, 5 runs (108 to 114 atoms): 17 to 29 s each on one H200."]}